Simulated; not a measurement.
{"formula": "KCuAu2S2", "space_group": "C2/m", "property": "orbital make-up of the electronic states", "method": {"name": "r²SCAN+rVV10, with Löwdin's projections of the states", "program": "our DFT code", "known_error": "In our tests on 61 crystals, our DFT code and VASP agreed within 0.05 eV on a centre and 1 point on a share nine times in ten, but another choice of orbitals often changes a share by 10 to 60% of itself, and typically moves a centre by 0.1 eV, or by 0.3 for an early metal's d and 0.7 for a metal's p."}, "notes": ["Our DFT code projects the states on free atoms' orbitals, made orthogonal by Löwdin's method, and our own script averages over energy, so counts and shares are approximate.", "A shell's centre is the mean energy of the middle 80% of its filled states, over all its element's atoms, and its marks are the means around their 10% and 90% points. Its count includes its share of the bonds, so a formally empty shell has one too.", "Energies are from the valence-band top, and states are counted down to −12 eV, or −17 for K 3p and S 3p. A shell may have gaps between its marks, so its centre is a mean and needn't be a level. Weight in a distant band can pull a mark far out, and the centre too.", "The shares of the highest filled and the lowest empty state are means over any states that are degenerate with them. Those within 0.3 eV can differ, since a flatter band nearby can outweigh that state.", "These states are calculated without spin–orbit coupling, which would split Au 5d.", "The remaining notes are on the crystal's structure and ground state.", "r²SCAN+rVV10 puts Cu's and Ag's filled d levels too high, so such a compound's gap is typically 0.6 to 1.1 eV too narrow, and can close.", "With spin–orbit coupling a gap in r²SCAN+rVV10 is usually too narrow, so it needn't be nearer the real one than the gap without."], "caution": "Some of these results are doubtful; see the notes after them.", "values": {"filled_shells": {"K 3p": {"electrons_per_atom": 6.0, "centre_eV": -14.4, "lower_mark_eV": -14.6, "upper_mark_eV": -14.1}, "Cu 3d": {"electrons_per_atom": 9.7, "centre_eV": -2.42, "lower_mark_eV": -4.2, "upper_mark_eV": -1.4}, "Au 5d": {"electrons_per_atom": 9.6, "centre_eV": -4.18, "lower_mark_eV": -6.1, "upper_mark_eV": -2.4}, "S 3p": {"electrons_per_atom": 4.8, "centre_eV": -3.9, "lower_mark_eV": -6.6, "upper_mark_eV": -1.3}}, "shares_within_0.3_eV_of_the_valence_band_top_percent": {"S 3p": 39, "Cu 3d": 31, "Au 5d": 19, "the rest": 11}, "shares_within_0.3_eV_of_the_conduction_band_bottom_percent": {"S 3p": 6, "Au 5d": 2, "Cu 3d": 1, "the rest": 91}, "shares_of_the_highest_filled_state_percent": {"S 3p": 42, "Cu 3d": 31, "Au 5d": 19, "the rest": 8}, "shares_of_the_lowest_empty_state_percent": {"S 3p": 2, "the rest": 98}}, "structure": {"cell": {"a": 9.182, "b": 6.039, "c": 5.219, "beta": 90.76}, "sites": [["K", "2a", 0, 0, 0], ["Cu", "2d", 0, 0.5, 0.5], ["Au", "4f", 0.25, 0.25, 0.5], ["S", "4i", 0.3377, 0, 0.1942]], "relaxed_in": "r²SCAN+rVV10", "starting_structure": "a guess, made by putting other elements into another crystal's structure, and relaxing or resizing it with learned potentials"}, "ground_state": {"method": "r²SCAN+rVV10", "program": "our DFT code", "energy_above_hull_meV_per_atom": 34, "magnetic_order": "none"}, "notes_on_the_results": {"notes": ["The highest energy at which K 3p holds most of the states is −14.19 eV, with no empty range between that and the next filled states.", "The rest of the states lies in shells that aren't named, such as most elements' outer s, or in no orbital, as between the atoms. At the conduction-band bottom it is so large that the named shells are a poor description. Most metals' empty p shells aren't projected on, so their neighbours' counts and shares take in part of that weight."]}, "run_times": {"this_property": ["Our DFT code, r²SCAN+rVV10 single point with density of states (6 atoms, 5×5×5 k-mesh, 11×11×11 k-mesh for the density of states): 16 s on 16 vCPUs (Intel Xeon)."]}}